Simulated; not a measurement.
{"formula": "Ca2Pt9Al16", "space_group": "Immm", "property": "electric field gradients and quadrupole couplings", "method": {"name": "r²SCAN", "program": "dft", "known_error": "In our tests on 74 crystals, 83 quadrupole couplings of various elements lay typically 10% from the measured ones, and within 25% four times in five, though small ones can be far off."}, "notes": ["Spin–orbit coupling is left out, which can move the gradients at and beside Pt. In our tests it moved some heavy elements' by next to nothing, and Bi's in Bi₂Se₃ by over half."], "caution": "Some of these results are doubtful; see the notes after them.", "values": {"sites": null}, "structure": {"cell": {"a": 4.145, "b": 11.884, "c": 18.316}, "sites": [["Ca", "4i", 0, 0, 0.2289], ["Pt", "2a", 0, 0, 0], ["Pt", "4h", 0, 0.251, 0.5], ["Pt", "4j", 0.5, 0, 0.377], ["Pt", "8l", 0, 0.3133, 0.3408], ["Al", "4g", 0, 0.3845, 0], ["Al", "4j", 0.5, 0, 0.0871], ["Al", "8l", 0, 0.1183, 0.3921], ["Al", "8l", 0, 0.1698, 0.0805], ["Al", "8l", 0, 0.308, 0.2052]], "relaxed_in": "r²SCAN", "starting_structure": "a guess, made by putting other elements into another crystal's structure, and relaxing or resizing it with learned potentials"}, "ground_state": {"method": "r²SCAN", "program": "dft", "energy_above_hull_meV_per_atom": 6, "magnetic_order": "none"}, "notes_on_the_results": {"notes": ["The gradients are for atoms at rest. Vzz is the tensor's principal value of largest size, in 10²¹ V/m², and η its asymmetry. A site's number counts its element's sites in the structure's order. None is given as a value, since a gradient at Pt didn't settle.", "At Pt1, Vzz = −23.2 along c and η = 0.74. A coarser mesh of k-points changes it by 5%.", "At Pt2, Vzz = +18.3 along b and η = 0.38.", "The gradient at Pt3 didn't settle, since its Vzz of about +1.65 changes by 0.49 on a coarser mesh of k-points.", "At Pt4, Vzz = +4.48 at 39° to its shortest bond (to Al) and η = 0.32. A coarser mesh of k-points changes it by 13%.", "By Löwdin's projections, Pt1's d orbitals hold 9.09 electrons, and dxy + dx²−y² − (dxz + dyz)/2 − dz² is +0.03, with z along the axis of Vzz; Pt2's d orbitals hold 9.04 electrons, and dxy + dx²−y² − (dxz + dyz)/2 − dz² is −0.02, with z along the axis of Vzz; Pt4's d orbitals hold 9.05 electrons, and dxy + dx²−y² − (dxz + dyz)/2 − dz² is −0.03, with z along the axis of Vzz. These counts move charge from anions to cations, so they compare only between sites with like neighbours, and to about 0.03 electron. A positive imbalance makes Vzz more positive, but uneven p orbitals, which aren't counted, often outweigh it.", "Vzz at other sites: Ca −1.48, Al1 −1.01 (with η = 0.84, so of unsure sign), Al2 −0.17, Al3 +2.13, Al4 +2.67, Al5 −1.29. Vzz at Al2 is unsure, since it changes much with the k-points.", "At another element's site that isn't called unsure, a coarser mesh of k-points may change the gradient by up to a quarter, or by 0.04 × 10²¹ V/m² where it is small."]}, "run_times": {"this_property": ["r²SCAN single point with electric field gradients, 2 runs (27 atoms, 800 eV cutoff): 44 s (216 k-points) and 49 s (144 k-points) on 16 vCPUs (AMD EPYC).", "r²SCAN single point (27 atoms, 216 k-points): 25 s on 16 vCPUs (AMD EPYC).", "Together these used 31 vCPU-minutes."]}}